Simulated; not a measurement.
{"property": "how strain changes a point defect's energies", "host": "anatase TiO2", "formula": "TiO2", "defect": "Al on a site of Ti paired with a vacancy of O", "symbol": "Al_Ti–v_O", "method": "Plane-wave PAW DFT, in a supercell of 162 sites with one k-point away from Γ, Gaussian smearing of 0.01 eV and no symmetry, at 0 K and without vibrations, dispersion or spin–orbit coupling. Each charge starts from its own lowest site, structure and spin, which a search of many sites, rebonded shapes and random moves had found in r²SCAN and HSE06, without strain and with an older build. HSE06 relaxed the atoms to 0.005 eV/Å without strain, and to 0.01 at each strain of the series. DD-r²SCAN and r²SCAN each moved the atoms again, without strain. Each method has its own lattice and elastic constants, and its cutoff's middle is 510 eV in HSE06, 570 eV in DD-r²SCAN and 570 eV in r²SCAN. DD-r²SCAN is a dielectric-dependent global hybrid on r²SCAN, whose 16.6% of exact exchange is the inverse of r²SCAN's optical permittivity. Each relaxed cell was searched for lower electronic states, with an open shell's net spin held. A strained one starts from the unstrained structure and magnetic order, so another form may come lower under strain. Dipoles come from the stress less the perfect supercell's, averaged over the defect's own symmetry. Charged formation energies have Kumagai and Oba's correction, with r²SCAN's static permittivity and its slope in the strain. Their dipoles take the band edge's own slope, in place of the program's estimated offset.", "known_error": "Against measurements, and as a share of their mean size, HSE06 missed the volumes of 12 dopants in Si, Ge, GaAs and diamond by 20% on average, the pressure shifts of 16 levels in Si, Ge, GaAs and InP by 19%, and the traceless dipoles of 6 defects in Si and diamond by 26%, with every clear sign right. Most of those levels' shifts are largely the band's own. No other host was checked, and so no oxide or nitride.", "definitions": "Strain and stress are positive in tension. The conventional cell's a lies along x and its b in the plane of x and y, and tensors are listed as xx, yy, zz, yz, xz and xy. The elastic dipole is minus the formation energy's slope in the strain, with the atoms' chemical potentials fixed. The relaxation volume is that energy's slope in the pressure, where 1 Å³ is 6.24 meV/GPa. It's the crystal's change of volume at a fixed number of sites. An atom's listed neighbours are only its nearest, and may leave out bonds that are over about a tenth longer. So these volumes and the series leave out the new site that a vacancy's atom may take elsewhere, which its formation volume and enthalpy would include. A charged defect's values depend on where its electrons go, and have the Fermi level tied to the valence band's top unless they name the conduction band. Where a strain splits either edge, dipoles and slopes take its mean, while the series takes the highest valence state and the lowest conduction one. Under biaxial strain the crystal is a film on the named plane with a free face, and under uniaxial stress a bar along the named direction with free sides, both by linear elasticity. Slopes are for the printed orientation under each equivalent plane or direction. The series takes at each sign the one that lowers the energy most, as if the defect could turn. Each charge is oriented and turned by itself, so the difference of two charges' printed slopes needn't be a level's. The values hold only for the printed form and its copies under the host's symmetry. Any form on an unlike site or along an unlike bond wasn't strained, though it can lie close in energy and have slopes of the other sign.", "notes": ["This host's static permittivity grows quickly under tension, and its inverse is extrapolated linearly, so charged states' values there are less sure.", "All the methods share a supercell and k-point that needn't have the host's symmetry. Where an unpaired electron has nearly equal orbitals to choose from, that can pick one or turn the dipole.", "At a volume change of -1.5% in HSE06, the charge +2 may have changed its form, as an atom moved 0.36 Å.", "At a biaxial strain of -2% in HSE06, the charge +2 may have changed its form, as an atom moved 0.50 Å.", "At a biaxial strain of -2% in HSE06, the charge +1 may have changed its form, as an atom moved 0.48 Å."], "host_crystal": {"space_group": "I4_1/amd", "a_b_c_Å": {"HSE06": [3.759, 3.759, 9.586], "DD-r²SCAN": [3.758, 3.758, 9.541], "r²SCAN": [3.777, 3.777, 9.581]}, "volume_per_atom_Å3": {"HSE06": 11.29, "DD-r²SCAN": 11.23, "r²SCAN": 11.39}, "bulk_modulus_GPa": {"HSE06": 201, "DD-r²SCAN": 204, "r²SCAN": 189}, "elastic_constants_in_HSE06_GPa": {"C11": 371, "C12": 164, "C13": 159, "C33": 227, "C44": 53, "C66": 67}, "band_gap_eV": {"HSE06": 3.71, "DD-r²SCAN": 4.0, "r²SCAN": 2.52}, "gap_under_pressure_meV_per_GPa": {"HSE06": -1.3, "DD-r²SCAN": -1.5, "r²SCAN": -3.4}, "dipole_to_add_per_unit_charge_for_the_conduction_band_in_HSE06_eV": [3.4, 3.4, -2.6, 0.0, 0.0, 0.0]}, "states": [{"charge": 2, "net_spin_μB": 1, "structure_in_HSE06": {"point_group_within_0.04_Å": "1", "in_words": "One Al has 5 O at 1.77 to 1.86 Å, and lies 0.34 Å from a site of Ti, which in the perfect crystal has 6 neighbours at a mean 1.94 Å. A site of O, which in the perfect crystal has 3 neighbours at a mean 1.94 Å, is empty, with 2 Ti at 2.11 to 2.19 Å and 1 Al at 2.26 Å from its middle. The host's other largest moves are O by 0.86 Å. The largest moments, in μB, are 0.81 on O.", "nearest_atoms_Å": ["Al -0.02 1.09 0.27", "O 0.01 -2.31 -1.29", "O 0.01 2.78 -0.24", "O -1.80 0.74 0.55", "O 1.78 0.73 0.52", "O 0.00 0.72 -1.55", "O 0.03 0.87 2.12", "Ti 0.00 -0.88 -2.38", "Ti 0.02 -3.22 0.25", "O 5.63 0.80 0.38"]}, "Bader_charges_and_volumes_in_HSE06": "Al +2.59 e and 3.5 Å³; the perfect host's O -1.23 e and 13.6 Å³; the perfect host's Ti +2.45 e and 6.8 Å³", "elastic_dipole_eV": {"HSE06": [1.9, 14.3, 9.7, 1.1, 0.2, -0.1], "DD-r²SCAN": [0.5, 9.8, 7.9, 0.7, 0.3, -0.1], "r²SCAN": [-0.5, 9.1, 7.3, 0.7, 0.2, 0.0]}, "relaxation_volume_Å3": {"HSE06": 7.2, "DD-r²SCAN": 5.4, "r²SCAN": 5.3}, "relaxation_volume_with_the_Fermi_level_at_the_conduction_band_Å3": {"HSE06": 6.8, "DD-r²SCAN": 4.9, "r²SCAN": 4.2}, "slopes_of_the_formation_energy": {"meV_per_%_of_biaxial_strain": {"(0 0 1)": {"HSE06": -27, "DD-r²SCAN": 7, "r²SCAN": 20}}, "meV_per_%_of_strain_under_uniaxial_stress": {"[1 0 0]": {"HSE06": 64, "DD-r²SCAN": 59, "r²SCAN": 65}, "[0 1 0]": {"HSE06": -85, "DD-r²SCAN": -53, "r²SCAN": -49}}}}, {"charge": 1, "net_spin_μB": 0, "structure_in_HSE06": {"point_group_within_0.1_Å": "m", "in_words": "One Al has 5 O at 1.77 to 1.87 Å, and lies 0.32 Å from a site of Ti, which in the perfect crystal has 6 neighbours at a mean 1.94 Å. One O lies between the sites, with 2 Ti at 1.79 to 1.80 Å. A site of O, which in the perfect crystal has 3 neighbours at a mean 1.94 Å, is empty, with 2 Ti at 2.12 to 2.20 Å and 1 Al at 2.24 Å from its middle. A site of O, which in the perfect crystal has 3 neighbours at a mean 1.94 Å, is empty, with 3 Ti at 2.11 to 2.20 Å from its middle.", "nearest_atoms_Å": ["Al 0.00 -2.40 1.05", "O 0.00 0.98 -0.49", "O 0.01 -4.09 0.54", "Ti 0.00 1.90 1.04", "Ti 0.00 -0.43 -1.61", "O 0.00 -2.16 2.89", "O 1.81 -2.06 1.32", "O 0.00 -2.04 -0.77", "O -1.81 -2.05 1.32", "Ti 0.00 3.80 -1.56"]}, "Bader_charges_and_volumes_in_HSE06": "Al +2.59 e and 3.6 Å³; O -1.17 e and 17.1 Å³", "elastic_dipole_eV": {"HSE06": [-1.5, 12.5, 6.6, -1.1, 0.0, 0.0], "DD-r²SCAN": [-2.7, 9.1, 5.4, -0.8, 0.0, 0.0], "r²SCAN": [-2.7, 8.4, 4.9, -0.7, 0.0, 0.0]}, "relaxation_volume_Å3": {"HSE06": 4.9, "DD-r²SCAN": 3.6, "r²SCAN": 3.6}, "relaxation_volume_with_the_Fermi_level_at_the_conduction_band_Å3": {"HSE06": 4.7, "DD-r²SCAN": 3.3, "r²SCAN": 3.0}, "slopes_of_the_formation_energy": {"meV_per_%_of_biaxial_strain": {"(0 0 1)": {"HSE06": -18, "DD-r²SCAN": 12, "r²SCAN": 15}}, "meV_per_%_of_strain_under_uniaxial_stress": {"[1 0 0]": {"HSE06": 78, "DD-r²SCAN": 76, "r²SCAN": 72}, "[0 1 0]": {"HSE06": -92, "DD-r²SCAN": -66, "r²SCAN": -59}}}}], "levels": [{"transition": "(+2/+1)", "notes": ["In r²SCAN it lies outside the gap."], "above_the_valence_band_eV": {"HSE06": 0.62, "DD-r²SCAN": 0.79, "r²SCAN": -0.05}, "growth_of_its_distance_from_the_valence_band_meV_per_GPa": {"HSE06": -14, "DD-r²SCAN": -11, "r²SCAN": -11}, "growth_of_its_distance_from_the_conduction_band_meV_per_GPa": {"HSE06": 13, "DD-r²SCAN": 10, "r²SCAN": 7}}], "agreement_of_the_methods": "Each of the defect's volumes and slopes has 3 methods. Of the 12 that aren't close to zero, they differ on the sign of 2 (the biaxial slope for the charge +2 on (0 0 1) and the biaxial slope for the charge +1 on (0 0 1)), and their range is a median 35% of the largest size. They agree on the order of the charges' volumes.", "series_in_HSE06": {"hydrostatic_pressure": {"volume_change_%": [-1.5, 0.0, 1.5], "pressure_GPa": [3.09, 0.0, -2.93], "band_gap_eV": [3.703, 3.708, 3.711], "charge_+2": {"change_in_formation_energy_meV": [114, 0, -145], "the_same_at_the_conduction_band_meV": [104, 0, -139], "mean_distance_from_Al_to_its_5_nearest_O_Å": [1.829, 1.838, 1.847], "mean_distance_from_an_empty_site_of_O_to_its_neighbours_Å": [2.162, 2.186, 2.198]}, "charge_+1": {"change_in_formation_energy_meV": [73, 0, -101], "the_same_at_the_conduction_band_meV": [68, 0, -98], "mean_distance_from_Al_to_its_5_nearest_O_Å": [1.833, 1.842, 1.852], "mean_distance_from_an_empty_site_of_O_to_its_neighbours_less_any_that_has_left_its_site_Å": [2.13, 2.173, 2.192]}, "(+2/+1)_above_the_valence_band_eV": [0.576, 0.617, 0.661]}, "biaxial_strain_on_(0 0 1)": {"strain_%": [-2.0, -1.0, 0.0, 1.0, 2.0], "stress_GPa": [-6.25, -3.12, 0.0, 3.17, 6.36], "volume_change_per_unit_strain": 0.6, "band_gap_eV": [3.934, 3.819, 3.708, 3.61, 3.522], "rise_of_the_valence_top_beyond_its_mean_slope_meV": [-16, -7, 0, -5, -17], "charge_+2": {"change_in_formation_energy_meV": [-123, -19, 0, -47, -150], "the_same_at_the_conduction_band_meV": [329, 204, 0, -243, -521], "mean_distance_from_Al_to_its_5_nearest_O_Å": [1.829, 1.833, 1.838, 1.842, 1.847], "mean_distance_from_an_empty_site_of_O_to_its_neighbours_Å": [2.134, 2.16, 2.186, 2.204, 2.22]}, "charge_+1": {"change_in_formation_energy_meV": [-111, -15, 0, -38, -124], "the_same_at_the_conduction_band_meV": [115, 96, 0, -136, -309], "mean_distance_from_Al_to_its_5_nearest_O_Å": [1.832, 1.837, 1.842, 1.847, 1.852], "mean_distance_from_an_empty_site_of_O_to_its_neighbours_less_any_that_has_left_its_site_Å": [2.077, 2.135, 2.173, 2.197, 2.218]}, "(+2/+1)_above_the_valence_band_eV": [0.629, 0.62, 0.617, 0.626, 0.643]}, "uniaxial_stress_along_[1 0 0]_unless_another_is_named": {"strain_%": [-1.0, 0.0, 1.0], "stress_GPa": [-2.52, 0.0, 2.47], "volume_change_per_unit_strain": 0.24, "band_gap_eV": [3.755, 3.708, 3.671], "rise_of_the_valence_top_beyond_its_mean_slope_meV": [-5, 0, -3], "charge_+2": {"direction": ["[1 0 0]", null, "[0 1 0]"], "change_in_formation_energy_meV": [-79, 0, -98], "the_same_at_the_conduction_band_meV": [15, 0, -172], "mean_distance_from_Al_to_its_5_nearest_O_Å": [1.835, 1.838, 1.838], "mean_distance_from_an_empty_site_of_O_to_its_neighbours_Å": [2.189, 2.186, 2.203]}, "charge_+1": {"direction": ["[1 0 0]", null, "[0 1 0]"], "change_in_formation_energy_meV": [-84, 0, -104], "the_same_at_the_conduction_band_meV": [-37, 0, -140], "mean_distance_from_Al_to_its_5_nearest_O_Å": [1.839, 1.842, 1.843], "mean_distance_from_an_empty_site_of_O_to_its_neighbours_less_any_that_has_left_its_site_Å": [2.181, 2.173, 2.199]}, "(+2/+1)_above_the_valence_band_eV": [0.612, 0.617, 0.612]}}, "run_times": ["HSE06 relaxation and search for lower states of the perfect supercell, in the DFT code (162 atoms): 39 s on one H200.", "HSE06 relaxation and search for lower states, in the DFT code, 2 runs (161 atoms): 34 to 35 s each on one H200.", "HSE06 relaxations and searches for lower states under strain of the perfect supercell, in the DFT code, 3 runs (162 atoms): 61 to 113 s each on one H200.", "HSE06 relaxations and searches for lower states under strain of the perfect supercell, in the DFT code (162 atoms): 71 s on one H100.", "HSE06 relaxations and searches for lower states under strain, in the DFT code (161 atoms): 268 s on one H100.", "HSE06 relaxations and searches for lower states under strain, in the DFT code (161 atoms): 228 s on one H200.", "DD-r²SCAN relaxation and search for lower states of the perfect supercell, in the DFT code (162 atoms): 51 s on one H200.", "DD-r²SCAN relaxation and search for lower states, in the DFT code, 2 runs (161 atoms): 54 to 57 s each on one H200.", "r²SCAN relaxation and search for lower states of the perfect supercell, in the DFT code (162 atoms): 199 s on 8 vCPUs (AMD EPYC).", "r²SCAN relaxation and search for lower states, in the DFT code, 2 runs (161 atoms): 495 to 563 s each on 8 vCPUs (Intel Xeon)."]}